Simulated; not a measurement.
{"property": "local vibrational modes of a defect", "host": "zinc-blende ZnSe", "formula": "ZnSe", "defect": "Al on a site of Zn paired with Li on a site of Zn", "symbol": "Al_Zn–Li_Zn", "charge": "0", "space_group_of_the_host": "F-43m", "series": ["Local modes of Li on a site of Zn paired with another defect, in zinc-blende ZnSe", "Local modes of Al_Zn–Li_Zn in zinc-blende ZnSe, by charge", "Local modes of Al_Zn–Li_Zn(0) across hosts"], "method": "Every value is calculated by DFT, and not measured, in the plane-wave PAW program VASP 6.6.1, and is in the meta-GGA r²SCAN unless it's under another method's name. The cell has 64 sites, on the lattice of r²SCAN in our DFT code, with a shifted 2×2×2 k-mesh, a cutoff of 500 eV and the PAW files Al, Li_sv_GW, Se_GW and Zn_GW. Each run began with a rough one in PBEsol. The form and spin that it starts from were the lowest at this charge in HSE06, in a search of many sites, shapes and spins in our DFT code, on an earlier build, in which this charge is stable for some Fermi levels. That leaves out states whose carrier spreads into the host's bands. Such a search misses a lower form in about 4% of cases. r²SCAN relaxed that start, and moved each light atom (Li#2 and Al#1) by ±0.02 Å along three axes. The other force constants began as the perfect supercell's in r²SCAN, with guessed springs for new bonds. Those that a local mode needs were then calculated, by further moves along it, until at least 95% of it lay along calculated moves. That analysis is by our own code. To compare methods, r²SCAN, the screened hybrid HSE06 and the GGAs PBEsol and RPBE were each set to relax the defect in a cell of 64 sites with one k-point, and to move it there along the highest of those modes, up to three (only the highest of a degenerate set), allowing for a small change in their shape. All keep that one lattice. Each method's own would change its values. There is no dispersion term, spin–orbit coupling, temperature or zero-point expansion of the lattice.", "lab_check": "For modes of heavier atoms, r²SCAN passed a check against 45 measured lines in semiconductors, with none in an oxide. It found no mode for one. Its harmonic values of the rest were 2.0% off on average and 9% at worst, and its changes between defects in one host were 8% off, with the right sign in 269 of the 270 that were over 3%. HSE06 was about 2% off, and PBEsol and RPBE 3 to 4% too low. Over both H and heavier atoms, 45 isotope shifts were 4.6% off. Most of the measured lines were read in abstracts, reviews and tables, and no mode in a gap of the host's bands was among them.", "known_error": "No larger cell was tried in this host. In silicon, a cell of this size with this k-mesh mostly gave wavenumbers up to 3% lower than one of 216 sites, and another structure for H beside Pt or Ag. Harder PAW files at 950 eV changed 115 defects' modes by 0.5% on average and 7% at most. Moving every atom changed three defects' by at most 0.2%. A mode near a band's edge can count as local in one cell and not in another, and one can be missed if it's weakly localised, above all in a gap, or if it lies mostly on a displaced neighbour. Under 1,000 cm⁻¹ HSE06's values, which come from its forces, are now and then rough. ", "definitions": "A local mode here lies outside the perfect crystal's phonon bands (over 1% above their top, or in a gap and 2.5% clear of them), and has at least 30% of its kinetic energy on the light atoms and their neighbours. The defect's other atoms may have modes of their own, which are given apart, and only where they were calculated and lie over 2% above the bands. The point group is that of the atoms within about 3 Å of the defect, to 0.05 Å. Modes that it makes degenerate are given as one, at their mean, since the cell's shape and its k-points can split them, and can lower the point group too. Wavenumbers are harmonic unless they're called anharmonic, and are for each element's commonest isotope. Whether a mode shows in infrared absorption or Raman scattering isn't calculated. A light atom's force constants and own wavenumbers are with every other atom held, along its three principal axes, and aren't lines of a spectrum. Its quartiles are those of the wavenumbers among which its kinetic energy along that axis is shared once all atoms move. Inside the host's bands these are rough, since they rest mostly on the perfect crystal's force constants, and are no sharp lines. A small v is a vacancy.", "notes": ["RPBE has no value for a mode that may mix strongly with others in that method, or that it found unstable."], "structure_in_r²SCAN": {"shape": "One Al lies on a 4-fold site of Zn, with 4 Se at 2.37 to 2.42 Å. One Li lies on a 4-fold site of Zn, with 4 Se at 2.46 to 2.52 Å. Those two atoms are 4.02 Å apart.", "point_group": "Cs", "atoms_Å": {"Al#1": "0.000 0.000 0.000", "Li#2": "2.842 0.029 -2.842", "Se#3": "1.366 -1.379 -1.367", "Se#4": "-1.409 -1.365 1.409", "Se#5": "1.389 1.416 1.391", "Se#6": "-1.390 1.417 -1.389", "Se#7": "1.414 1.447 -4.262", "Se#8": "4.262 1.448 -1.414", "Se#9": "4.262 -1.404 -4.262"}, "largest_force_left_eV/Å": 0.007}, "electrons_in_r²SCAN": {"net_spin_μB": 0, "least_gap_within_one_spin_at_the_k_point_eV": 2.92, "energies_of_other_net_spins_above_it_unrelaxed_with_64_sites_and_one_k_point_eV": {"2 μB": 2.84}}, "top_of_the_host's_phonon_bands_in_r²SCAN": "248 cm⁻¹, from the force constants of a perfect cell of 216 sites. Those lack the long-range field of the longest longitudinal optical waves, which may lie higher, or in a gap. Without that field a gap among the optical bands can also close, and a mode in it then isn't listed.", "local_modes": [{"r²SCAN_wavenumber_cm⁻¹": 394, "degeneracy": 1, "lies": "59% above the host's phonon bands", "motion": "It mainly stretches Se#9–Li#2.", "shares_of_its_kinetic_energy": {"Li#2": 0.93, "Se#9": 0.04}, "moves_for_a_longest_of_1": {"Li#2": "-0.44 0.80 0.41", "Se#9": "0.03 -0.04 -0.03"}, "changes_of_bonds_with_those_moves": {"Li#2–Se#8": -0.47, "Li#2–Se#7": -0.51, "Li#2–Se#9": 1.01}, "direction_of_Li#2's_move": "18° from a ⟨111⟩ direction", "isotopes_in_r²SCAN": [{"change": "⁶Li in place of ⁷Li at Li#2", "wavenumber_cm⁻¹": 424, "shift_cm⁻¹": 29.5}], "by_method_with_64_sites_and_one_k_point_cm⁻¹": {"r²SCAN": 406, "HSE06": 380, "PBEsol": 380, "RPBE": 428}, "methods'_range_as_%_of_their_mean": 12.0}, {"r²SCAN_wavenumber_cm⁻¹": 390, "degeneracy": 1, "lies": "57% above the host's phonon bands", "shares_of_its_kinetic_energy": {"Li#2": 0.94, "Se#8": 0.03, "Se#7": 0.03}, "moves_for_a_longest_of_1": {"Li#2": "-0.69 -0.01 -0.73", "Se#7": "0.03 -0.03 0.03", "Se#8": "0.03 0.03 0.03"}, "changes_of_bonds_with_those_moves": {"Li#2–Se#8": 0.87, "Li#2–Se#7": -0.86}, "direction_of_Li#2's_move": "2° from a ⟨110⟩ direction", "isotopes_in_r²SCAN": [{"change": "⁶Li in place of ⁷Li at Li#2", "wavenumber_cm⁻¹": 420, "shift_cm⁻¹": 29.5}], "by_method_with_64_sites_and_one_k_point_cm⁻¹": {"r²SCAN": 398, "HSE06": 397, "PBEsol": 387, "RPBE": 426}, "methods'_range_as_%_of_their_mean": 9.7}, {"r²SCAN_wavenumber_cm⁻¹": 376, "degeneracy": 1, "lies": "51% above the host's phonon bands", "motion": "It's shared by Al#1 and Li#2.", "shares_of_its_kinetic_energy": {"Al#1": 0.64, "Li#2": 0.23, "Se#3": 0.08}, "moves_for_a_longest_of_1": {"Al#1": "-0.50 0.48 0.50", "Li#2": "0.60 0.58 -0.55", "Se#3": "0.08 -0.13 -0.08", "Se#4": "0.04 0.02 -0.04", "Se#5": "-0.01 -0.04 -0.04", "Se#6": "0.04 -0.04 0.01"}, "changes_of_bonds_with_those_moves": {"Li#2–Se#8": -0.38, "Li#2–Se#7": -0.33, "Li#2–Se#9": -0.35, "Li#2–Se#3": 0.98, "Al#1–Se#3": 1.02, "Al#1–Se#4": -0.37, "Al#1–Se#6": -0.33, "Al#1–Se#5": -0.33}, "direction_of_Al#1's_move": "1° from a ⟨111⟩ direction", "isotopes_in_r²SCAN": [{"change": "⁶Li in place of ⁷Li at Li#2", "no_value": "It then mixes with other modes, or no longer counts as local."}], "by_method_with_64_sites_and_one_k_point_cm⁻¹": {"r²SCAN": 383, "HSE06": 382, "PBEsol": 361}, "methods'_range_as_%_of_their_mean": 5.7}, {"r²SCAN_wavenumber_cm⁻¹": 358, "degeneracy": 1, "lies": "44% above the host's phonon bands", "motion": "It's shared by Al#1 and Li#2.", "shares_of_its_kinetic_energy": {"Li#2": 0.67, "Al#1": 0.21, "Se#3": 0.09}, "moves_for_a_longest_of_1": {"Al#1": "0.20 -0.04 -0.20", "Li#2": "0.58 0.59 -0.56", "Se#3": "-0.08 0.00 0.08"}, "changes_of_bonds_with_those_moves": {"Li#2–Se#8": -0.38, "Li#2–Se#7": -0.35, "Li#2–Se#9": -0.33, "Li#2–Se#3": 1.09, "Al#1–Se#3": -0.34, "Al#1–Se#4": 0.25}, "direction_of_Li#2's_move": "1° from a ⟨111⟩ direction", "isotopes_in_r²SCAN": [{"change": "⁶Li in place of ⁷Li at Li#2", "no_value": "It then mixes with other modes, or no longer counts as local."}]}, {"r²SCAN_wavenumber_cm⁻¹": 346, "degeneracy": 1, "lies": "39% above the host's phonon bands", "shares_of_its_kinetic_energy": {"Al#1": 0.78, "Se#4": 0.09, "Li#2": 0.04, "Se#5": 0.03, "Se#6": 0.03}, "moves_for_a_longest_of_1": {"Al#1": "0.33 0.88 -0.33", "Li#2": "-0.17 -0.40 0.16", "Se#4": "-0.11 -0.12 0.11", "Se#5": "-0.06 -0.08 -0.05", "Se#6": "0.05 -0.08 0.06"}, "changes_of_bonds_with_those_moves": {"Li#2–Se#8": 0.25, "Li#2–Se#7": 0.24, "Li#2–Se#3": -0.43, "Al#1–Se#3": 0.18, "Al#1–Se#4": 1.08, "Al#1–Se#6": -0.62, "Al#1–Se#5": -0.63}, "direction_of_Al#1's_move": "27° from a ⟨111⟩ direction", "isotopes_in_r²SCAN": [{"change": "⁶Li in place of ⁷Li at Li#2", "wavenumber_cm⁻¹": 347, "shift_cm⁻¹": 0.5}]}, {"r²SCAN_wavenumber_cm⁻¹": 344, "degeneracy": 1, "lies": "38% above the host's phonon bands", "shares_of_its_kinetic_energy": {"Al#1": 0.82, "Se#5": 0.07, "Se#6": 0.07}, "moves_for_a_longest_of_1": {"Al#1": "0.71 0.00 0.71", "Se#5": "-0.11 -0.09 -0.11", "Se#6": "-0.11 0.09 -0.11"}, "changes_of_bonds_with_those_moves": {"Al#1–Se#6": 0.99, "Al#1–Se#5": -0.98}, "direction_of_Al#1's_move": "0° from a ⟨110⟩ direction"}], "light_atoms_in_r²SCAN": [{"atom": "Li#2", "neighbours_Å": {"Se#8": 2.463, "Se#7": 2.463, "Se#9": 2.467, "Se#3": 2.518}, "principal_axes": [{"axis": "0.46 -0.79 -0.41", "force_constant_eV/Å²": 3.78, "own_wavenumber_cm⁻¹": 383, "quartiles_cm⁻¹": [390, 390, 390]}, {"axis": "0.68 0.02 0.73", "force_constant_eV/Å²": 3.72, "own_wavenumber_cm⁻¹": 380, "quartiles_cm⁻¹": [390, 390, 390]}, {"axis": "-0.57 -0.61 0.54", "force_constant_eV/Å²": 3.18, "own_wavenumber_cm⁻¹": 351, "quartiles_cm⁻¹": [360, 360, 360]}]}, {"atom": "Al#1", "neighbours_Å": {"Se#3": 2.374, "Se#4": 2.415, "Se#6": 2.422, "Se#5": 2.422}, "principal_axes": [{"axis": "-0.59 0.54 0.59", "force_constant_eV/Å²": 11.5, "own_wavenumber_cm⁻¹": 341, "quartiles_cm⁻¹": [360, 380, 380]}, {"axis": "-0.38 -0.84 0.38", "force_constant_eV/Å²": 10.0, "own_wavenumber_cm⁻¹": 318, "quartiles_cm⁻¹": [350, 350, 350]}, {"axis": "0.71 0.00 0.71", "force_constant_eV/Å²": 9.86, "own_wavenumber_cm⁻¹": 315, "quartiles_cm⁻¹": [340, 340, 340]}]}], "bonds_by_method_with_64_sites_and_one_k_point_Å": {"mean from Li#2 to Se#8, Se#7, Se#9 and Se#3": {"r²SCAN": 2.478, "HSE06": 2.462, "PBEsol": 2.479, "RPBE": 2.435}, "mean from Al#1 to Se#3, Se#4, Se#6 and Se#5": {"r²SCAN": 2.409, "HSE06": 2.402, "PBEsol": 2.424, "RPBE": 2.41}}, "host_crystal": {"primitive_cell_Å": ["2.8333 -2.8333 0.0000", "-2.8333 0.0000 -2.8333", "2.8333 2.8333 0.0000"], "supercell_matrices": {"64 sites": [[-2, 0, 2], [-2, 0, -2], [-2, -4, -2]]}}, "run_times": ["r²SCAN relaxation, force constants and local modes, in VASP, in the small cell, on a 2×2×2 k-mesh (64 atoms): 5,357 s on 32 vCPUs (AMD EPYC).", "r²SCAN relaxation and displacements, in VASP, in the small cell (64 atoms): 1,353 s on 16 vCPUs (AMD EPYC).", "HSE06 relaxation and displacements, in VASP, in the small cell (64 atoms): 6,027 s on 32 vCPUs (AMD EPYC).", "PBEsol relaxation and displacements, in VASP, in the small cell (64 atoms): 774 s on 16 vCPUs (AMD EPYC).", "RPBE relaxation and displacements, in VASP, in the small cell (64 atoms): 674 s on 16 vCPUs (AMD EPYC).", "r²SCAN single point at another spin, in VASP, in the small cell (64 atoms): 130 s on 32 vCPUs (AMD EPYC)."]}